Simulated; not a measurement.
{"formula": "YCm5N6", "space_group": "C2/m", "property": "Bader charges", "method": {"name": "r²SCAN, with Bader's analysis of the density", "program": "our DFT code", "known_error": "In our tests on over 100 crystals, our DFT code's and VASP's mean charges of an element differed by 0.01 e in the median, and by about 0.3 e at most, in perchlorates, where our DFT code's match a calculation with all the electrons."}, "notes": ["A Bader charge is not an oxidation state: in a salt it's usually smaller, and in an alloy it also counts how the atoms share the space.", "Our own script averages the atoms' charges, and gives any maximum of the density on a bond between two like atoms of a non-metal or metalloid to those atoms.", "Electrons between the atoms, as in an electride, count as an atom's unless the density has a maximum there.", "The values leave out spin–orbit coupling.", "The remaining notes are on the crystal's structure and ground state.", "Nearly all the compounds of Cm from which the hull is built are copies of like elements' compounds, so a missing competing phase is likelier than usual.", "r²SCAN can choose the wrong magnetic order in a metal."], "values": {"mean_charges_e": {"Y": 1.96, "Cm": 1.74, "N": -1.78}, "mean_basin_volumes_Å3": {"Y": 13.3, "Cm": 17.6, "N": 14.6}}, "structure": {"cell": {"a": 6.14, "b": 10.637, "c": 6.139, "beta": 109.46}, "sites": [["Y", "2a", 0, 0, 0], ["Cm", "2d", 0, 0.5, 0.5], ["Cm", "4g", 0, 0.3332, 0], ["Cm", "4h", 0, 0.1659, 0.5], ["N", "4i", 0.2462, 0, 0.7518], ["N", "8j", 0.247, 0.1645, 0.2474]], "relaxed_in": "r²SCAN", "starting_structure": "a guess, made by putting other elements into another crystal's structure, with its cell estimated from like compounds, by learned potentials and a fit to DFT's volumes"}, "ground_state": {"method": "r²SCAN", "program": "our DFT code", "energy_above_hull_meV_per_atom": 7, "magnetic_order": "ferromagnetic"}, "run_times": {"this_property": ["Our DFT code, r²SCAN single point with Bader charges (12 atoms, 8×8×8 k-mesh, spin-polarised): 85 s on 16 vCPUs (Intel Xeon)."]}}